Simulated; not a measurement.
{"series": "incorporation of an adatom, as the dopant changes (crystal: Si; face: (001)-2×1; cover: none; top layers: with its top layer of As)", "what_changes": "the dopant", "about": "These values are gathered from the members' own records, and the series may have further members that aren't given here. A pair of members is compared in the methods that have both. The methods disagree on it if two put it in opposite orders, each by more than any stated margin, and it's otherwise too close to tell if one is within that margin. Signs are counted likewise. A percentage is null where the mean size is within the margin. Agreement between methods doesn't show that they're right.", "quantities": [{"quantity": "the incorporation energy, in eV", "methods_and_checks": ["Plane-wave PAW DFT on slabs in the DFT code, with no zero-point terms. A learned potential proposed the structures, r²SCAN+rVV10 converged them, and any other method is a single point on those. This sort of energy hasn't been checked against measurements. RPBE has no dispersion term, so can put a state that dispersion binds, as it does a large adsorbed molecule, far too high. The methods' agreement is therefore also counted without it."], "members": [{"member": "Al", "note": "Its own record lists a doubt.", "r²SCAN+rVV10": 0.29, "HSE06-D3(BJ)": 0.25, "rev-vdW-DF2": 0.35, "RPBE": 0.29}, {"member": "Bi", "note": "Its own record lists a doubt.", "r²SCAN+rVV10": 0.24, "HSE06-D3(BJ)": 0.18, "rev-vdW-DF2": 0.22, "RPBE": 0.27}, {"member": "C", "r²SCAN+rVV10": -0.79, "HSE06-D3(BJ)": -0.66, "rev-vdW-DF2": -0.69, "RPBE": -0.74}, {"member": "Ga", "note": "Its own record lists a doubt.", "r²SCAN+rVV10": 0.28, "HSE06-D3(BJ)": 0.31, "rev-vdW-DF2": 0.43, "RPBE": 0.36}, {"member": "Ge", "note": "Its own record lists a doubt.", "r²SCAN+rVV10": 0.51, "HSE06-D3(BJ)": 0.61, "rev-vdW-DF2": 0.65, "RPBE": 0.53}, {"member": "In", "note": "Its own record lists a doubt.", "r²SCAN+rVV10": 0.53, "HSE06-D3(BJ)": 0.51, "rev-vdW-DF2": 0.67, "RPBE": 0.66}, {"member": "N", "r²SCAN+rVV10": -1.09, "HSE06-D3(BJ)": -1.05, "rev-vdW-DF2": -1.1, "RPBE": -1.05}, {"member": "P", "r²SCAN+rVV10": -0.25, "HSE06-D3(BJ)": -0.24, "rev-vdW-DF2": -0.26, "RPBE": -0.27}, {"member": "Pb", "note": "Its own record lists a doubt.", "r²SCAN+rVV10": 1.19, "HSE06-D3(BJ)": 1.21, "rev-vdW-DF2": 1.28, "RPBE": 1.29}, {"member": "S", "note": "Its own record lists a doubt.", "r²SCAN+rVV10": 0.61, "HSE06-D3(BJ)": 0.66, "rev-vdW-DF2": 0.5, "RPBE": 0.55, "ωB97M-V": 0.74}, {"member": "Sb", "note": "Its own record lists a doubt.", "r²SCAN+rVV10": 0.12, "HSE06-D3(BJ)": 0.07, "rev-vdW-DF2": 0.12, "RPBE": 0.15}, {"member": "Si", "r²SCAN+rVV10": -0.03, "HSE06-D3(BJ)": 0.09, "rev-vdW-DF2": 0.1, "RPBE": -0.06}, {"member": "Sn", "note": "Its own record lists a doubt.", "r²SCAN+rVV10": 0.76, "HSE06-D3(BJ)": 0.8, "rev-vdW-DF2": 0.95, "RPBE": 0.92}, {"member": "Te", "r²SCAN+rVV10": 0.92, "HSE06-D3(BJ)": 0.9, "rev-vdW-DF2": 0.87, "RPBE": 0.87}], "agreement": {"margin": 0.03, "all methods but RPBE": {"on_each_member's_sign": {"agree": 13, "disagree": 0, "too_close_to_tell": 1}, "on_each_pair's_order": {"agree": 85, "disagree": 3, "too_close_to_tell": 3}}, "all methods": {"on_each_member's_sign": {"agree": 13, "disagree": 1}, "on_each_pair's_order": {"agree": 84, "disagree": 4, "too_close_to_tell": 3}}, "HSE06-D3(BJ) against r²SCAN+rVV10": {"on_each_member's_sign": {"agree": 13, "disagree": 0, "too_close_to_tell": 1}, "on_each_pair's_order": {"agree": 88, "disagree": 0, "too_close_to_tell": 3}, "mean_difference": 0.025, "mean_absolute_difference_as_percent_of_the_mean_size": 9.6, "mean_absolute_difference_in_changes_between_members_as_percent_of_their_mean_size": 10.0}, "rev-vdW-DF2 against r²SCAN+rVV10": {"on_each_member's_sign": {"agree": 13, "disagree": 0, "too_close_to_tell": 1}, "on_each_pair's_order": {"agree": 85, "disagree": 3, "too_close_to_tell": 3}, "mean_difference": 0.0571, "mean_absolute_difference_as_percent_of_the_mean_size": 15.8, "mean_absolute_difference_in_changes_between_members_as_percent_of_their_mean_size": 14.8}, "RPBE against r²SCAN+rVV10": {"on_each_member's_sign": {"agree": 13, "disagree": 0, "too_close_to_tell": 1}, "on_each_pair's_order": {"agree": 85, "disagree": 2, "too_close_to_tell": 4}, "mean_difference": 0.0343, "mean_absolute_difference_as_percent_of_the_mean_size": 10.5, "mean_absolute_difference_in_changes_between_members_as_percent_of_their_mean_size": 10.8}}}]}